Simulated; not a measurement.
{"solid": "Sc2O3", "about": "A crystal that was tested as a rival to conductors in their atomic layer deposition. It may be unstable, or no solid at these temperatures. It was relaxed from a database's structure, with no shaking. No other forms were searched, so this needn't be the lowest or the usual one.", "method": "Plane-wave PAW DFT, with no Hubbard U or spin–orbit coupling. rev-vdW-DF2 made the structures, and the other functionals are single points on those. Each energy had a search for lower electronic states, and is extrapolated to no smearing. optB88-vdW is close kin to rev-vdW-DF2, so their agreement shows little, and RPBE has no dispersion, which leaves layered and molecular crystals strained or unbound. Every functional's thermal terms come from rev-vdW-DF2's harmonic phonons (by phonopy), at a fixed volume, with no electronic, magnetic or configurational entropy. Melting, sublimation and other changes of phase are ignored.", "lab_check": "This sort of solid hasn't been checked against measurements here.", "formation_in_eV_an_atom": {"from": "solid Sc and O₂ as an ideal gas at 1 bar", "static_energy": {"rev-vdW-DF2": -3.742, "r²SCAN+rVV10": -3.923, "optB88-vdW": -3.85, "RPBE": -3.355}, "agreement_on_that": "The methods agree on the sign, and range over 0.57 eV an atom, or 15% of their mean.", "enthalpy_at_298_K": {"rev-vdW-DF2": -3.732, "r²SCAN+rVV10": -3.913, "optB88-vdW": -3.84, "RPBE": -3.344}, "free_energy_at_200_°C": {"rev-vdW-DF2": -3.447, "r²SCAN+rVV10": -3.628, "optB88-vdW": -3.555, "RPBE": -3.06}, "free_energy_at_300_°C": {"rev-vdW-DF2": -3.388, "r²SCAN+rVV10": -3.569, "optB88-vdW": -3.496, "RPBE": -3.001}, "free_energy_at_400_°C": {"rev-vdW-DF2": -3.33, "r²SCAN+rVV10": -3.511, "optB88-vdW": -3.437, "RPBE": -2.942}}, "in_rev-vdW-DF2": {"space_group": "Ia-3 (206)", "volume_in_Å³_an_atom": 11.93, "shortest_distances_in_Å": {"O–O": 2.734, "O–Sc": 2.084, "Sc–Sc": 3.24}, "structure": {"cell": {"a_Å": 8.526, "b_Å": 8.526, "c_Å": 8.526, "alpha": 109.471, "beta": 109.471, "gamma": 109.471}, "fractional_positions": "Sc 0.0000 0.5000 0.5000; Sc 0.5000 0.5000 0.0000; Sc 0.0000 0.0000 0.0000; Sc 0.5000 0.0000 0.5000; Sc 0.7500 0.9641 0.2141; Sc 0.2141 0.7500 0.9641; Sc 0.5359 0.2859 0.2500; Sc 0.2859 0.2500 0.5359; Sc 0.9641 0.2141 0.7500; Sc 0.2500 0.5359 0.2859; Sc 0.2500 0.0359 0.7859; Sc 0.7859 0.2500 0.0359; Sc 0.4641 0.7141 0.7500; Sc 0.7141 0.7500 0.4641; Sc 0.0359 0.7859 0.2500; Sc 0.7500 0.4641 0.7141; O 0.7736 0.5463 0.5107; O 0.7728 0.7264 0.2372; O 0.9537 0.7272 0.9644; O 0.7272 0.9644 0.9537; O 0.2628 0.9893 0.5356; O 0.5107 0.7736 0.5463; O 0.5463 0.5107 0.7736; O 0.2372 0.7728 0.7264; O 0.9893 0.5356 0.2628; O 0.9644 0.9537 0.7272; O 0.5356 0.2628 0.9893; O 0.7264 0.2372 0.7728; O 0.2264 0.4537 0.4893; O 0.2272 0.2736 0.7628; O 0.0463 0.2728 0.0356; O 0.2728 0.0356 0.0463; O 0.7372 0.0107 0.4644; O 0.4893 0.2264 0.4537; O 0.4537 0.4893 0.2264; O 0.7628 0.2272 0.2736; O 0.0107 0.4644 0.7372; O 0.0356 0.0463 0.2728; O 0.4644 0.7372 0.0107; O 0.2736 0.7628 0.2272"}, "phonons": {"atoms_in_the_supercell": 40, "highest_in_cm⁻¹_with_no_LO–TO_splitting": 651, "zero_point_energy_in_eV_an_atom": 0.068, "entropy_at_298_K_in_J/K_a_mole_of_formula_units": 83.6}}, "Kohn–Sham_gap_in_eV_on_the_k-mesh,_which_can_miss_the_band_edges_or_a_crossing": {"rev-vdW-DF2": 3.86, "r²SCAN+rVV10": 4.41, "optB88-vdW": 3.89, "RPBE": 3.96}, "doubts": ["Some of these results are doubtful; see the notes after them."], "notes_on_the_results": {"doubts": ["r²SCAN+rVV10's value counts from a magnetic state of Sc, which has no moment in rev-vdW-DF2."]}, "run_times": ["rev-vdW-DF2 relaxation of a crystal (40 atoms): 7 s on 16 vCPUs (AMD EPYC).", "rev-vdW-DF2 single point, with a search for lower electronic states (40 atoms): 11 s on 16 vCPUs (AMD EPYC).", "r²SCAN+rVV10 single point, with a search for lower electronic states (40 atoms): 22 s on 16 vCPUs (AMD EPYC).", "optB88-vdW single point, with a search for lower electronic states (40 atoms): 22 s on 16 vCPUs (AMD EPYC).", "RPBE single point, with a search for lower electronic states (40 atoms): 17 s on 16 vCPUs (AMD EPYC).", "rev-vdW-DF2 forces for phonopy's finite displacements, in the DFT code (40 atoms): 45 s on 16 vCPUs (AMD EPYC)."]}